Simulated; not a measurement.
{"material": "Cmcm InBr(010) on Ibam Ba₂ZnSb₂(010)", "family": "junctions of semiconductors and insulators", "design": {"substrate": "Ba2ZnSb2", "film": "InBr", "fit": 1}, "method": "One abrupt interface between two stoichiometric slabs in vacuum, at 0 K, with the film strained to the substrate. Indices are on the axes of each space group's standard setting. Each crystal was relaxed beforehand in r²SCAN+rVV10 in VASP. The learned potential PET-MAD ranked its faces and endings, and with D3 chose the arrangement, and but for magnetic metals and some other magnets set the film's thinning and inner displacements and each slab's far face, which DFT holds as they are. r²SCAN+rVV10 in our DFT code (PAW, 480 eV, dipole correction) relaxed up to 6 Å on each side of the interface, and the same atoms of each slab alone, for up to three pairs of endings. The values are those of the pair with the highest work of separation less the cost of its two cuts, which is the potential's less what the bare slabs gain in DFT. Band edges are those of the unstrained bulk crystals in HSE06, plus any spin–orbit shift from r²SCAN in VASP, lined up by the atoms' potentials in each slab's middle, and followed to the interface along any field there.", "check_against_measurements": {"summary": "The valence offsets were compared with published measurements on 103 pairs, whatever face was measured, and the conduction offsets on 40, many of them derived from measured gaps. They were 0.91 and 0.93 eV off (root mean square). Half of the valence offsets were within 0.38 eV, but 19 missed by over 1 eV, and the worst by 3.9 eV. Sorted afterwards, those with a face that is said to be made neutral by a partly filled plane, or with a warning of a field, did no better than predicting no change, and those with a gap of over 6 eV were about 1.2 eV off. The work and the dipole are unchecked. About a fifth of the library was added after this comparison: most of its magnets, ordered alloys and semimetals, every crystal of over 24 atoms, and those with Pr, Nd or a noble gas.", "properties": {"valence offset": {"bar": "missed, with a mean error in a change of 0.92 eV, against a bar of 0.35 and 1.76 for predicting no change", "least_change_taken_as_resolved": "0.95 eV"}, "conduction offset": {"bar": "missed, with a mean error in a change of 0.70 eV, against a bar of 0.35 and 1.42 for predicting no change", "least_change_taken_as_resolved": "0.95 eV"}}}, "known_limit": "Our DFT code often warns that a k-mesh, which is shifted off Γ, lacks the crystal's symmetry. For 107 bulk crystals with that warning, the HSE06 gaps were within 0.1 eV of VASP's. Its effect on the slabs is untested.", "warnings": ["Nothing tests how far the two crystals would react in time, or whether this interface could be grown. Other faces, endings or oxygen contents can give very different values."], "caution": "Some of these results are doubtful; see the notes after them.", "substrate": {"formula": "Ba2ZnSb2", "space_group": "Ibam", "lattice_lengths_A": [7.205, 14.174, 6.968], "face": "(010)", "cells_in_the_ending": 1, "outer_planes_before_relaxing": "Ba₂, Sb₂ at 0.4 Å, Zn₂ at 1.9 Å", "on_the_relaxed_bare_face": "each element's outermost atom lies at a depth of 0.0 Å for Ba, 0.3 Å for Sb and 1.9 Å for Zn", "hse06_gap_eV": 0.62, "r2scan_rvv10_gap_without_spin_orbit_coupling_eV": 0.56, "spin_orbit_coupling_included": true, "bare_ionisation_energy_eV": 2.98, "bare_electron_affinity_eV": 2.36}, "film": {"formula": "InBr", "space_group": "Cmcm", "lattice_lengths_A": [4.499, 12.216, 4.54], "face": "(010)", "cells_in_the_ending": 1, "outer_planes_before_relaxing": "In, Br at 0.6 Å, Br at 3.0 Å", "on_the_relaxed_bare_face": "each element's outermost atom lies at a depth of 0.0 Å for In and 0.6 Å for Br", "note": "The lattice lengths are the unstrained crystal's, and the bare levels the strained film's.", "hse06_gap_eV": 1.31, "r2scan_rvv10_gap_without_spin_orbit_coupling_eV": 1.1, "spin_orbit_coupling_included": true, "bare_ionisation_energy_eV": 4.46, "bare_electron_affinity_eV": 3.15}, "fit": "5 cells of InBr(010) on 2 of Ba₂ZnSb₂(010), with [10-2] along [101], in 100.4 Å² and 160 atoms; the film is strained by +0.5% and −2.2% in the plane and +0.9% along its normal", "values": {"valence_offset_eV": -0.68, "conduction_offset_eV": 0.01, "work_of_separation_J_per_m2": 0.51, "shortest_distance_across_A": 3.05, "interface_dipole_eV": 0.8, "alignment": "between types I and II, as the two conduction edges are nearly level"}, "standard_errors": {}, "definitions": {"valence_offset_eV": "The film's valence edge less the substrate's.", "conduction_offset_eV": "The film's conduction edge less the substrate's.", "work_of_separation_J_per_m2": "The energy to part the interface into two relaxed slabs, with the film still strained.", "shortest_distance_across_A": "The shortest distance between an atom of the substrate and one of the film.", "interface_dipole_eV": "How far joining raises the film's levels against the substrate's, from where a common vacuum level puts them."}, "search": ["the learned potential PET-MAD, with D3's dispersion, relaxed 32 placings, and has a work of separation of 0.51 J/m² for this one", "Ba₂ZnSb₂ ends, before relaxing and in one cell of its face, in Ba₂, Sb₂ at 0.4 Å, Zn₂ at 1.9 Å", "InBr ends, before relaxing and in one cell of its face, in In, Br at 0.6 Å, Br at 3.0 Å"], "other_endings": [], "bonding": "shortest distance across 3.05 Å (In–Sb, the film's atom first); contacts within 1.17 times their covalent radii and 0.7 Å of both atoms' shortest: In–Sb 4.0 per nm² at 3.05–3.17 Å, Br–Ba 6.0 per nm² at 3.41–3.73 Å, In–Ba 6.0 per nm² at 3.42–3.71 Å", "structure": {"cell_A": [[6.968, 7.205, 0.0], [-6.968, 7.205, 0.0], [0.0, 0.0, 64.0]], "symbols": "Ba Ba Sb Sb Zn Zn Sb Sb Ba Ba Ba Ba Sb Sb Zn Zn Sb Sb Ba Ba Ba Ba Sb Sb Zn Zn Sb Sb Ba Ba Ba Ba Sb Sb Zn Zn Sb Sb Ba Ba Ba Ba Sb Sb Zn Zn Sb Sb Ba Ba Ba Ba Sb Sb Zn Zn Sb Sb Ba Ba Ba Ba Sb Sb Zn Zn Sb Sb Ba Ba Ba Ba Sb Sb Zn Zn Sb Sb Ba Ba In Br Br In In Br Br In In Br Br In In Br Br In In Br Br In In Br Br In In Br Br In In Br Br In In Br Br In In Br Br In In Br Br In In Br Br In In Br Br In In Br Br In In Br Br In In Br Br In In Br Br In In Br Br In In Br Br In In Br Br In", "substrate_atoms": 80, "positions_from_the_learned_potential_A": [[0.0, 5.69, 7.08], [-3.48, 8.74, 7.08], [3.49, 5.1, 7.42], [0.0, 2.13, 7.42], [1.75, 3.61, 8.99], [-1.74, 10.82, 9.0], [-3.48, 9.33, 10.51], [0.01, 5.09, 10.51], [0.01, 8.66, 10.92], [3.49, 5.76, 10.93], [-3.48, 9.34, 14.09], [0.0, 5.07, 14.09], [0.0, 1.48, 14.47], [3.48, 5.73, 14.47], [-1.74, 7.2, 16.03], [-5.23, 7.2, 16.03], [0.0, 5.73, 17.6], [-3.48, 8.68, 17.6], [3.48, 5.07, 17.97], [-0.0, 9.34, 17.97], [0.0, 5.74, 21.18], [-3.48, 8.67, 21.18], [3.48, 5.08, 21.55], [0.0, 2.12, 21.55], [1.74, 3.6, 23.12], [-1.74, 10.81, 23.12], [-3.48, 9.33, 24.68], [-0.0, 5.08, 24.68], [-0.0, 8.67, 25.06], [3.48, 5.74, 25.06], [-3.51, 9.36, 28.22], [-0.02, 5.05, 28.2], [0.0, 1.51, 28.67], [3.48, 5.71, 28.65], [-1.81, 7.2, 30.14], [-5.23, 7.19, 30.17], [-0.03, 12.87, 31.62], [-3.5, 8.69, 31.69], [3.49, 5.09, 32.19], [-0.02, 9.28, 32.22], [0.0, 12.89, 7.08], [3.49, 8.74, 7.08], [-3.48, 5.1, 7.42], [0.0, 9.34, 7.42], [1.75, 10.82, 8.99], [-1.74, 3.61, 9.0], [3.49, 9.33, 10.51], [0.01, 12.29, 10.51], [0.01, 1.45, 10.92], [-3.48, 5.76, 10.93], [3.48, 9.34, 14.09], [0.0, 12.27, 14.09], [0.0, 8.68, 14.47], [-3.48, 5.73, 14.47], [5.23, 7.2, 16.03], [1.74, 7.2, 16.03], [-0.0, 12.93, 17.6], [3.48, 8.68, 17.6], [-3.48, 5.07, 17.97], [-0.0, 2.14, 17.97], [0.0, 12.95, 21.18], [3.48, 8.67, 21.18], [-3.48, 5.08, 21.55], [-0.0, 9.33, 21.55], [1.74, 10.81, 23.12], [-1.74, 3.6, 23.12], [3.48, 9.33, 24.68], [-0.0, 12.29, 24.68], [-0.0, 1.46, 25.06], [-3.48, 5.74, 25.06], [3.47, 9.34, 28.22], [-0.0, 12.25, 28.2], [-0.03, 8.69, 28.66], [-3.52, 5.68, 28.65], [5.24, 7.2, 30.14], [1.73, 7.2, 30.14], [-0.03, 5.71, 31.61], [3.48, 8.64, 31.68], [-3.48, 4.9, 32.21], [-0.03, 2.2, 32.23], [1.76, 7.21, 56.92], [4.55, 8.65, 56.29], [-1.02, 12.98, 53.91], [4.55, 8.65, 53.29], [3.86, 6.49, 50.71], [-0.32, 0.72, 50.09], [3.86, 6.49, 47.71], [-0.32, 0.72, 47.09], [1.77, 7.21, 44.55], [4.56, 8.65, 43.93], [-1.02, 12.97, 41.55], [4.56, 8.65, 40.93], [3.96, 6.5, 38.48], [-0.22, 0.73, 37.84], [4.54, 6.41, 35.34], [0.39, 13.93, 34.43], [0.37, 2.88, 56.92], [3.15, 4.33, 56.29], [-2.41, 8.66, 53.91], [3.16, 4.33, 53.29], [-4.5, 9.37, 50.71], [-1.71, 10.81, 50.09], [-4.5, 9.37, 47.71], [-1.71, 10.81, 47.09], [0.37, 2.88, 44.55], [3.16, 4.32, 43.93], [-2.41, 8.65, 41.55], [3.16, 4.32, 40.93], [-4.59, 9.4, 38.41], [-1.64, 10.79, 37.73], [2.28, 2.78, 35.32], [-1.77, 10.74, 34.94], [-1.03, 12.97, 56.92], [-5.21, 7.21, 56.29], [-3.81, 4.34, 53.91], [-5.2, 7.21, 53.29], [1.07, 12.25, 50.71], [-3.11, 6.49, 50.09], [1.07, 12.25, 47.71], [-3.11, 6.48, 47.09], [-1.02, 12.97, 44.55], [-5.2, 7.21, 43.93], [-3.8, 4.32, 41.55], [-5.2, 7.2, 40.93], [1.31, 12.18, 38.38], [-3.2, 6.55, 37.8], [1.4, 11.3, 34.92], [-3.71, 7.45, 34.53], [-2.42, 8.65, 56.92], [0.37, 10.09, 56.29], [1.77, 7.22, 53.91], [0.37, 10.09, 53.29], [-0.32, 7.93, 50.71], [2.47, 9.37, 50.09], [-0.32, 7.93, 47.71], [2.47, 9.37, 47.09], [-2.41, 8.65, 44.55], [0.38, 10.09, 43.93], [1.77, 7.21, 41.55], [0.38, 10.09, 40.93], [-0.31, 7.87, 38.49], [2.53, 9.18, 37.81], [-0.9, 7.9, 35.32], [2.52, 8.3, 34.69], [-3.82, 4.32, 56.92], [-1.03, 5.77, 56.29], [0.37, 2.89, 53.91], [-1.02, 5.77, 53.29], [-1.72, 3.6, 50.71], [1.07, 5.04, 50.09], [-1.71, 3.6, 47.71], [1.07, 5.04, 47.09], [-3.81, 4.32, 44.55], [-1.02, 5.77, 43.93], [0.38, 2.88, 41.55], [-1.02, 5.76, 40.93], [-1.64, 3.57, 38.1], [1.07, 5.21, 37.84], [-1.56, 3.75, 34.85], [0.76, 5.64, 34.59]], "relaxed_positions_A": [[0.0, 5.69, 7.08], [-3.48, 8.74, 7.08], [3.49, 5.1, 7.42], [0.0, 2.13, 7.42], [1.75, 3.61, 8.99], [-1.74, 10.82, 9.0], [-3.48, 9.33, 10.51], [0.01, 5.09, 10.51], [0.01, 8.66, 10.92], [3.49, 5.76, 10.93], [-3.48, 9.34, 14.09], [0.0, 5.07, 14.09], [0.0, 1.48, 14.47], [3.48, 5.73, 14.47], [-1.74, 7.2, 16.03], [-5.23, 7.2, 16.03], [0.0, 5.73, 17.6], [-3.48, 8.68, 17.6], [3.48, 5.07, 17.97], [0.0, 9.34, 17.97], [0.0, 5.74, 21.18], [-3.48, 8.67, 21.18], [3.48, 5.08, 21.55], [0.0, 2.12, 21.55], [1.74, 3.6, 23.12], [-1.74, 10.81, 23.12], [-3.48, 9.33, 24.68], [0.0, 5.08, 24.68], [0.0, 8.67, 25.06], [3.48, 5.74, 25.06], [-3.5, 9.34, 28.24], [-0.02, 5.07, 28.22], [0.01, 1.52, 28.65], [3.48, 5.7, 28.64], [-1.81, 7.19, 30.16], [-5.23, 7.19, 30.19], [-0.03, 12.87, 31.64], [-3.5, 8.7, 31.71], [3.51, 5.12, 32.19], [-0.04, 9.28, 32.22], [0.0, 12.89, 7.08], [3.49, 8.74, 7.08], [-3.48, 5.1, 7.42], [0.0, 9.34, 7.42], [1.75, 10.82, 8.99], [-1.74, 3.61, 9.0], [3.49, 9.33, 10.51], [0.01, 12.29, 10.51], [0.01, 1.45, 10.92], [-3.48, 5.76, 10.93], [3.48, 9.34, 14.09], [0.0, 12.27, 14.09], [0.0, 8.68, 14.47], [-3.48, 5.73, 14.47], [5.23, 7.2, 16.03], [1.74, 7.2, 16.03], [0.0, 12.93, 17.6], [3.48, 8.68, 17.6], [-3.48, 5.07, 17.97], [0.0, 2.14, 17.97], [0.0, 12.95, 21.18], [3.48, 8.67, 21.18], [-3.48, 5.08, 21.55], [0.0, 9.33, 21.55], [1.74, 10.81, 23.12], [-1.74, 3.6, 23.12], [3.48, 9.33, 24.68], [0.0, 12.29, 24.68], [0.0, 1.46, 25.06], [-3.48, 5.74, 25.06], [3.47, 9.33, 28.23], [-0.0, 12.26, 28.22], [-0.03, 8.7, 28.65], [-3.52, 5.67, 28.64], [5.25, 7.2, 30.14], [1.73, 7.19, 30.15], [-0.03, 5.7, 31.63], [3.48, 8.66, 31.67], [-3.46, 4.94, 32.23], [-0.04, 2.18, 32.23], [1.77, 7.21, 56.93], [4.55, 8.65, 56.29], [-1.01, 12.98, 53.91], [4.56, 8.65, 53.29], [3.87, 6.48, 50.72], [-0.31, 0.72, 50.09], [3.87, 6.48, 47.71], [-0.31, 0.72, 47.09], [1.77, 7.21, 44.56], [4.57, 8.65, 43.93], [-1.01, 12.97, 41.55], [4.57, 8.64, 40.93], [3.96, 6.5, 38.5], [-0.22, 0.74, 37.88], [4.51, 6.37, 35.38], [0.36, 13.94, 34.47], [0.37, 2.88, 56.93], [3.16, 4.33, 56.29], [-2.41, 8.66, 53.91], [3.17, 4.33, 53.29], [-4.5, 9.37, 50.72], [-1.71, 10.81, 50.09], [-4.49, 9.37, 47.71], [-1.71, 10.81, 47.09], [0.38, 2.88, 44.56], [3.17, 4.32, 43.93], [-2.4, 8.65, 41.55], [3.17, 4.32, 40.93], [-4.59, 9.38, 38.43], [-1.64, 10.78, 37.74], [2.3, 2.75, 35.38], [-1.77, 10.73, 34.95], [-1.02, 12.97, 56.93], [-5.2, 7.21, 56.29], [-3.8, 4.33, 53.91], [-5.19, 7.21, 53.29], [1.08, 12.25, 50.72], [-3.1, 6.48, 50.09], [1.08, 12.25, 47.71], [-3.1, 6.48, 47.09], [-1.01, 12.97, 44.56], [-5.19, 7.21, 43.93], [-3.8, 4.32, 41.55], [-5.19, 7.2, 40.93], [1.29, 12.19, 38.37], [-3.19, 6.55, 37.83], [1.37, 11.32, 35.0], [-3.68, 7.43, 34.56], [-2.41, 8.65, 56.93], [0.37, 10.09, 56.29], [1.78, 7.22, 53.91], [0.38, 10.09, 53.29], [-0.32, 7.93, 50.72], [2.47, 9.37, 50.09], [-0.31, 7.93, 47.71], [2.48, 9.37, 47.09], [-2.41, 8.65, 44.56], [0.38, 10.09, 43.93], [1.78, 7.21, 41.55], [0.38, 10.09, 40.93], [-0.31, 7.87, 38.5], [2.53, 9.19, 37.88], [-0.86, 7.92, 35.37], [2.57, 8.39, 34.69], [-3.81, 4.32, 56.93], [-1.02, 5.77, 56.29], [0.38, 2.89, 53.91], [-1.01, 5.77, 53.29], [-1.71, 3.6, 50.72], [1.08, 5.04, 50.09], [-1.71, 3.6, 47.71], [1.08, 5.04, 47.09], [-3.8, 4.32, 44.56], [-1.01, 5.76, 43.93], [0.38, 2.88, 41.55], [-1.01, 5.76, 40.93], [-1.64, 3.57, 38.05], [1.08, 5.21, 37.9], [-1.61, 3.67, 34.86], [0.77, 5.62, 34.63]], "largest_force_eV_per_A": 0.033}, "notes_on_the_results": {"warnings": ["The joined cell has rearranged, moving an atom of In in InBr by 1.4 Å, and another search could end elsewhere."]}, "run_times": ["structure search with the learned potential PET-MAD and D3 (160 atoms): 153 s on 16 vCPUs (AMD EPYC).", "r²SCAN+rVV10 potentials and edges of a bulk crystal in our DFT code, 2 runs (4 to 10 atoms): 7 to 10 s each on 16 vCPUs (AMD EPYC).", "HSE06 band edges of a bulk crystal in our DFT code, 2 runs (4 to 10 atoms): 8 to 20 s each on 16 vCPUs (AMD EPYC).", "r²SCAN+rVV10 relaxation of a slab in our DFT code, 3 runs (80 to 160 atoms): 29 to 683 s each on 16 vCPUs (AMD EPYC, Intel Xeon).", "r²SCAN+rVV10 single point of a slab in our DFT code, 3 runs (80 to 160 atoms): 22 to 275 s each on 16 vCPUs (AMD EPYC, Intel Xeon)."]}